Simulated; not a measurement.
{"property": "ideal tensile strength", "host": "WS2", "host_structure": "2H", "load": "tension along [1 0 -1 0]", "series": ["Ideal strengths of 2H-WS2", "The ideal strength of 2H crystals in tension along [1 0 -1 0]"], "definition": "The crystal is stretched along [1 0 -1 0], which is z, with its atoms and the other five stresses relaxed. The x axis is along [-1 2 -1 0]. The ideal strength is the first peak of the true stress against the engineering strain, along a path that keeps the cell's periodicity and the symmetry that the load leaves. It is an upper bound for a crystal with no defects, and real ones usually fail far below it.", "method": "r²SCAN+rVV10, rev-vdW-DF2 and optB88-vdW each relaxed the crystal and followed its own path, in VASP 6.6.1 (a patched build), in a cell of 6 atoms with 1,024 k-points and Gaussian smearing of 0.1 eV. All values are from plane waves to 600 eV and the PAW datasets W_sv_GW and S_h. Stresses were corrected for the basis's Pulay stress. An optimiser of ours relaxed whatever the load's symmetry leaves free, until what was left should change the stress by about 1% or 0.02 GPa, though a point, even the peak, can be some 6% high where the crystal is about to give way. The highest point was then nudged, within that symmetry, and relaxed again more tightly. A fall of under 2% or 0.03 GPa isn't counted as a peak. The peak is the highest calculated point, so its strain can be off by half a step, and its stress can be about 2% low. HSE06 is a single point at r²SCAN+rVV10's peak, on 72 k-points. Its stress is the slope of its energy along that path, with r²SCAN+rVV10's change to the finer mesh added, so it only estimates its own peak. It has no dispersion. The runs had no spin, and at the highest stress a start from parallel moments found no lower state. r²SCAN+rVV10's path was tested near its highest stress, and further back if it was unstable there. The test took the phonons by finite displacements (Phonopy), at the 4 wavevectors of a supercell of 24 atoms with 64 k-points, and long waves in every direction from the elastic constants under that stress. It misses instabilities at other wavevectors, and any that has healed by that strain. Wavevectors are in the conventional cell's reciprocal vectors. Gaps are those on the k-mesh. There is no spin–orbit coupling, zero-point motion or temperature.", "known_errors": "On the cases calculated so far, the main method missed its check against published measurements, most of them taken from abstracts or at second hand: the limit in tension should be at least the strength of the best whiskers, nanowires and sheets, and was 2.4 times that at the median of 31 axes. But it was over 10% below in 5, mostly fcc metals along [1 1 0], whose measurements are themselves doubtful. Over all, the order was right in 84% of the pairs whose measurements differ by over 30%. In a sample of cases, a finer k-mesh with less smearing moved most peaks by under 1%, but several metals' by up to 7%. Where a curve pauses, the mesh can also decide whether that pause counts as the first peak, and so change the value severalfold. Single points in a second code, our DFT code, on the same structures gave most peak stresses within 2%, and all over 1 GPa within 6%. Where PBEsol's peak was estimated in the same way as HSE06's, as a test, it missed that functional's own by 1% at the median, but by over 10% in a few cases. ", "peak_stress_GPa": {"r2SCAN+rVV10": 29.0, "rev-vdW-DF2": 28.0, "optB88-vdW": 26.5, "HSE06": 29.5}, "agreement": "The methods span 3 GPa, or 11% of their mean size.", "strain_at_the_peak_percent": {"r2SCAN+rVV10": 25.0, "rev-vdW-DF2": 27.5, "optB88-vdW": 25.0}, "how_the_path_ends": {"r2SCAN+rVV10, rev-vdW-DF2 and optB88-vdW": "The stress passes through a smooth peak."}, "earlier_instability": "In r²SCAN+rVV10 no tested phonon or long wave is clearly unstable at a strain of 22.5%, where the stress is 98% of its highest.", "peak_stress_over_modulus_under_this_load_r2SCAN+rVV10": 0.12, "unstrained_crystal": {"space_group": "P6_3/mmc (194)", "conventional_cell_to_which_the_indices_refer": {"r2SCAN+rVV10": {"a_ang": 3.17, "c_ang": 12.481, "gamma": 120.0}, "rev-vdW-DF2": {"a_ang": 3.171, "c_ang": 12.43, "gamma": 120.0}, "optB88-vdW": {"a_ang": 3.194, "c_ang": 12.537, "gamma": 120.0}}, "modulus_under_this_load_from_the_elastic_constants_r2SCAN+rVV10_GPa": 242, "the_same_from_a_parabola_through_the_path's_first_three_points_r2SCAN+rVV10_GPa": 242, "structure_r2SCAN+rVV10": {"cell_ang": [[-1.585, 0.0, 2.746], [3.17, 0.0, 0.0], [0.0, 12.481, 0.0]], "atoms_ang": ["W 1.585 3.120 0.915", "W 0.000 9.361 1.830", "S 1.585 7.799 0.915", "S 0.000 1.559 1.830", "S 0.000 4.682 1.830", "S 1.585 10.923 0.915"]}}, "path_r2SCAN+rVV10": {"columns": ["strain_percent", "stress_GPa", "energy_meV_per_atom", "volume_change_percent", "strain_along_x_percent", "strain_along_y_percent", "the_W–S_bond_that_stretches_most_ang", "space_between_layers_ang", "gap_eV"], "rows": ["0.0 | 0.0 | 0.0 | 0.0 | 0.0 | 0.0 | 2.406 | 3.117 | 1.15", "1.0 | 2.35 | 1.3 | 0.6 | -0.2 | -0.1 | 2.415 | 3.117 | 1.13", "2.5 | 5.62 | 8.1 | 1.6 | -0.5 | -0.4 | 2.427 | 3.116 | 1.11", "5.0 | 10.5 | 30.7 | 3.1 | -1.0 | -0.8 | 2.451 | 3.11 | 0.9", "7.5 | 14.7 | 65.6 | 4.6 | -1.5 | -1.3 | 2.476 | 3.102 | 0.73", "10.0 | 18.2 | 110.7 | 6.0 | -1.9 | -1.7 | 2.504 | 3.095 | 0.6", "12.5 | 21.2 | 164.2 | 7.5 | -2.4 | -2.1 | 2.533 | 3.09 | 0.51", "15.0 | 23.7 | 224.6 | 9.0 | -2.8 | -2.5 | 2.566 | 3.086 | 0.45", "17.5 | 25.7 | 290.5 | 10.6 | -3.2 | -2.8 | 2.601 | 3.084 | 0.42", "20.0 | 27.3 | 360.8 | 12.1 | -3.6 | -3.1 | 2.641 | 3.079 | 0.42", "22.5 | 28.4 | 434.1 | 13.6 | -3.9 | -3.5 | 2.685 | 3.071 | 0.42", "25.0 | 29.0 | 509.2 | 15.1 | -4.3 | -3.8 | 2.738 | 3.057 | 0.45", "27.5 | 29.0 | 584.5 | 16.7 | -4.6 | -4.1 | 2.796 | 3.046 | 0.48", "30.0 | 28.2 | 658.4 | 18.4 | -4.8 | -4.3 | 2.862 | 3.038 | 0.5"]}, "tests_of_stability_r2SCAN+rVV10": {"columns": ["strain_percent", "lowest_phonon", "stiffness_of_the_softest_long_wave_GPa"], "rows": ["22.5 | 0.47 THz at Γ | 5.4"]}, "path_rev-vdW-DF2_strain_percent_and_stress_GPa": "0.0 -0.01; 1.0 2.22; 2.5 5.32; 5.0 9.92; 7.5 13.8; 10.0 17.2; 12.5 20.0; 15.0 22.4; 17.5 24.3; 20.0 25.9; 22.5 27.0; 25.0 27.8; 27.5 28.0; 30.0 27.6; 32.5 26.3", "path_optB88-vdW_strain_percent_and_stress_GPa": "0.0 0.0; 1.0 2.13; 2.5 5.09; 5.0 9.47; 7.5 13.2; 10.0 16.4; 12.5 19.1; 15.0 21.5; 17.5 23.3; 20.0 24.7; 22.5 25.8; 25.0 26.5; 27.5 26.5; 30.0 25.8", "at_the_highest_stress_r2SCAN+rVV10": {"space_group": "Cmcm (63)", "stresses_xx_yy_zz_yz_xz_xy_GPa_tension_positive": [0.02, 0.0, 29.0, 0.0, 0.0, 0.0], "bonds_in_the_cell_with_their_lengths_unstrained_and_here_ang": ["4 W–S: 2.41 to 2.74", "8 W–S: 2.41 to 2.39"], "structure": {"cell_ang": [[-1.517, 0.0, 3.432], [3.035, 0.0, 0.0], [0.0, 12.005, 0.0]], "atoms_ang": ["W 1.517 3.001 1.296", "W 0.000 9.004 2.136", "S 1.517 7.531 1.012", "S 0.000 1.529 2.420", "S 0.000 4.474 2.420", "S 1.517 10.476 1.012"]}}, "gaps_there_on_HSE06's_mesh_eV": {"HSE06": 0.97, "r2SCAN+rVV10": 0.52}, "run_times": ["r²SCAN+rVV10 relaxation of the crystal, in VASP (6 atoms): 922 s on 16 vCPUs (AMD EPYC).", "r²SCAN+rVV10 relaxations along the path, in VASP, 3 runs (6 atoms): 1,172 to 1,372 s each on 16 vCPUs (AMD EPYC).", "r²SCAN+rVV10 single point at the peak, and a trial of moments, in VASP (6 atoms): 548 s on 16 vCPUs (AMD EPYC).", "HSE06 single point at the peak, in VASP (6 atoms): 1,301 s on 32 vCPUs (AMD EPYC).", "r²SCAN+rVV10 single point at the peak, in VASP (6 atoms): 39 s on 16 vCPUs (AMD EPYC).", "r²SCAN+rVV10 phonons and stiffness of the unstrained crystal, in VASP (24 atoms): 1,774 s on 32 vCPUs (Intel Xeon).", "r²SCAN+rVV10 phonons and stiffness of the strained crystal, in VASP (24 atoms): 2,535 s on 32 vCPUs (AMD EPYC).", "rev-vdW-DF2 relaxation of the crystal, in VASP (6 atoms): 367 s on 16 vCPUs (AMD EPYC).", "rev-vdW-DF2 relaxations along the path, in VASP, 2 runs (6 atoms): 1,308 to 1,370 s each on 16 vCPUs (AMD EPYC).", "optB88-vdW relaxation of the crystal, in VASP (6 atoms): 239 s on 16 vCPUs (AMD EPYC).", "optB88-vdW relaxations along the path, in VASP, 2 runs (6 atoms): 953 to 1,249 s each on 16 vCPUs (AMD EPYC)."]}